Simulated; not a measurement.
{"series": "Adsorption of compounds of Al on fluorinated bixbyite Y₂O₃(111), with 3.1 bridging F per nm², beyond DFT", "what_changes": "the ligands", "about": "These values are gathered from the members' own records, and the series may have further members that aren't given here. A pair of members is compared in the methods that have both. The methods disagree on it if two put it in opposite orders, each by more than any stated margin, and it's otherwise too close to tell if one is within that margin. Signs are counted likewise. A percentage is null where the mean size is within the margin. Agreement between methods doesn't show that they're right.", "quantities": [{"quantity": "adsorption energy, in eV", "methods_and_checks": ["Plane-wave PAW DFT, with one adsorbate in a periodic slab's cell. A learned potential proposed the poses, r²SCAN+rVV10 relaxed the best, and the other functionals took its lowest structure, which they relaxed again on metals and left as it was elsewhere, so another form may be lower in them. Each value is for the lowest structure found in which the adsorbate stays whole, counted from the clean slab and the free adsorbate, and is negative for binding. A member that reacted in every start, or in effect in its lowest structure, is missing. Reactions weren't searched for and no barrier was calculated, so a member with no remark on a lower product may be only metastable too. Members can also differ in their cell, as each one's coverage shows, and unlike surfaces in their slab's thickness and in how fully they're ended. The methods beyond DFT are single points on r²SCAN+rVV10's structures. The RPA takes the whole slab and PBEsol's orbitals, and rSE adds renormalised single excitations. A CCSD(T)-corrected value is RPA+rSE's on the slab, or failing that r²SCAN+rVV10's, plus CCSD(T)'s difference from it on a capped cluster."], "members": [{"member": "AlCl3", "note": "0.5 per nm²; Al bonded to the surface's O at 1.74 Å; counted from the monomer, though its vapour can be largely dimers; in r²SCAN+rVV10 its class is unchecked against measurements; in RPA+rSE its class is unchecked against measurements", "RPA+rSE": -3.46, "RPA": -3.36, "r²SCAN+rVV10": -3.61, "rev-vdW-DF2": -3.18, "RPBE-D3": -2.97, "HSE06-D3": -3.81, "ωB97M-V": -3.66}, {"member": "AlMe2Cl", "note": "0.5 per nm²; Cl bonded to the surface's Y at 2.80 Å; counted from the monomer, though its vapour can be largely dimers; in r²SCAN+rVV10 its class is unchecked against measurements; in RPA+rSE its class is unchecked against measurements", "RPA+rSE": -2.89, "RPA": -2.77, "r²SCAN+rVV10": -3.03, "rev-vdW-DF2": -2.64, "RPBE-D3": -2.5, "HSE06-D3": -3.2, "ωB97M-V": -3.07}, {"member": "AlMe3", "note": "0.5 per nm²; Al bonded to the surface's O at 1.82 Å; counted from the monomer, though its vapour can be largely dimers; in r²SCAN+rVV10 its class is unchecked against measurements; in RPA+rSE its class is unchecked against measurements", "RPA+rSE": -2.43, "RPA": -2.27, "r²SCAN+rVV10": -2.56, "rev-vdW-DF2": -2.16, "RPBE-D3": -2.03, "HSE06-D3": -2.71, "ωB97M-V": -2.57}], "agreement": {"margin": 0.05, "all methods": {"on_each_member's_sign": {"agree": 3, "disagree": 0}, "on_each_pair's_order": {"agree": 3, "disagree": 0}}, "RPA against RPA+rSE": {"on_each_member's_sign": {"agree": 3, "disagree": 0}, "on_each_pair's_order": {"agree": 3, "disagree": 0}, "mean_difference": 0.127, "mean_absolute_difference_as_percent_of_the_mean_size": 4.3, "mean_absolute_difference_in_changes_between_members_as_percent_of_their_mean_size": 5.8}, "r²SCAN+rVV10 against RPA+rSE": {"on_each_member's_sign": {"agree": 3, "disagree": 0}, "on_each_pair's_order": {"agree": 3, "disagree": 0}, "mean_difference": -0.14, "mean_absolute_difference_as_percent_of_the_mean_size": 4.8, "mean_absolute_difference_in_changes_between_members_as_percent_of_their_mean_size": 1.9}, "rev-vdW-DF2 against RPA+rSE": {"on_each_member's_sign": {"agree": 3, "disagree": 0}, "on_each_pair's_order": {"agree": 3, "disagree": 0}, "mean_difference": 0.267, "mean_absolute_difference_as_percent_of_the_mean_size": 9.1, "mean_absolute_difference_in_changes_between_members_as_percent_of_their_mean_size": 2.9}, "RPBE-D3 against RPA+rSE": {"on_each_member's_sign": {"agree": 3, "disagree": 0}, "on_each_pair's_order": {"agree": 3, "disagree": 0}, "mean_difference": 0.427, "mean_absolute_difference_as_percent_of_the_mean_size": 14.6, "mean_absolute_difference_in_changes_between_members_as_percent_of_their_mean_size": 9.7}, "HSE06-D3 against RPA+rSE": {"on_each_member's_sign": {"agree": 3, "disagree": 0}, "on_each_pair's_order": {"agree": 3, "disagree": 0}, "mean_difference": -0.313, "mean_absolute_difference_as_percent_of_the_mean_size": 10.7, "mean_absolute_difference_in_changes_between_members_as_percent_of_their_mean_size": 6.8}, "ωB97M-V against RPA+rSE": {"on_each_member's_sign": {"agree": 3, "disagree": 0}, "on_each_pair's_order": {"agree": 3, "disagree": 0}, "mean_difference": -0.173, "mean_absolute_difference_as_percent_of_the_mean_size": 5.9, "mean_absolute_difference_in_changes_between_members_as_percent_of_their_mean_size": 5.8}}}]}